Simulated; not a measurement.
{"subject": "A substitution in water: the Si–O bond of Si(CH₃)(OH)₂–OH, attacked in water by water, with 3 further water molecules", "context": "The cluster is a free molecule that stands for one site of a low-k organosilicate, with no lattice to hold it. The etchant is met in rinses and every aqueous bath. Clusters and etchants are crossed systematically, so this needn't be a workable etch, and one step's rate isn't a film's etch rate.", "cluster_smiles": "C[Si:1](O)(O)[OH:2]", "etchant_smiles": "[OH2:3]", "numbered_atoms": "1 is the centre, 2 leaves it, and 3 or an atom like it attacks. Protons on N, O, S and halogens are free to move, so the names are of the starting forms.", "total_charge": 0, "method": {"search": "A learned potential (OrbMol-v2), with a correction for the solvent that we fitted to DFT, searched at random for the complexes, intermediates and saddles, with protons passing directly or by way of the other molecules. It kept only paths on which the named etchant breaks the named bond, though a water may bind the centre too, and which leave the cluster's other bonds whole. So an attack by another of the molecules, on another bond or on a capping group may be faster. Most of that search ran on a quicker network that we taught to copy the potential, which then refined the lowest. All structures are closed shells, so no path by way of radicals, or of the solid's own electrons and holes, was searched.", "structures_and_vibrations": "B3LYP-D4 in PySCF, in a C-PCM continuum of water with SMD's radii (but at least 2 Å for metals), then converged the lowest candidates, followed each saddle downhill to both its ends by relaxations in short steps, and gave the vibrations, by differences of its forces. Its basis is def2-SVP on H to F, and def2-TZVP on heavier atoms without the main groups' f functions, with diffuse functions on N, chalcogens and halogens. Every structure, vibration and energy here is from DFT or beyond. ", "energies": "Final energies are single points by PySCF, in the def2-TZVPD basis with density fitting, in SMD's continuum of water at 25 °C, with SMD18's radii for Br and I and at least 2 Å for each metal. Elements past Kr have def2's scalar-relativistic core potentials, and there is no other relativity, no spin–orbit coupling and no counterpoise correction. The second continuum is C-PCM, with 1.2 times the van der Waals radii (1.32 Å for H, and at least 2.4 Å for metals) and no surface tensions. The values in a vacuum are on the same structures. There most ions with two or more negative charges don't bind their last electrons, which only the basis holds in. CCSD(T) is a composite estimate of its basis limit in a vacuum, with ωB97M-V's solvation energy added: Hartree–Fock in quadruple zeta, MP2's correlation extrapolated from triple and quadruple zeta (both by PySCF), and Psi4's DLPNO-CCSD(T) less its local MP2 in triple zeta, with its normal cut-offs, but for a tight one on pairs and looser ones on triples. The bases are jun-cc-pV(n+d)Z for H, B to F and Al to Cl, cc-pwCVnZ for the d block, and aug-cc-pwCVnZ less its highest diffuse shell for the heavier p block, with core potentials from Cu on. The d block's outer cores and the heavier p block's d shells are correlated, and other cores are frozen. On 14 small reactions of ours, the local approximation was 0.014 eV (0.6% of their mean size) from canonical CCSD(T) on average, and at most 0.04 eV (3%), and bound every complex a little too weakly.", "charges_and_bond_orders": "Charges, Wiberg's bond orders (both in intrinsic atomic orbitals) and frontier levels are ωB97M-V's in SMD. Atoms are numbered by their lines in that point's own structure, and angles are in degrees.", "free_energies": "A free energy adds to each method's energy the zero-point and thermal terms of a rigid rotor and harmonic oscillator, with Grimme's free-rotor entropy for soft modes, at 1 mol/L. Each state is the lowest arrangement that was found for it, with no symmetry number or entropy of conformers, so values are for one bond. Changes of conformer and of hydrogen bonds, the moves of protons away from an intermediate's centre or within the reactants' and products' complexes, and a metal's uptake of water are all taken to be fast.", "barriers_and_rates": "The barrier is the largest rise in free energy along the path, from the separate reactants, their complex, or any intermediate that is reached before that rise's top. B3LYP-D4, with estimated thermal terms, judges which minima off the path are so reached. But where such a minimum seemed deep enough to raise the barrier, and its way in lay within about 30 kJ/mol of that top, ωB97M-V at 25 °C settles it for all methods. Every method's barrier is along the path that is lowest by ωB97M-V, which needn't be its own lowest. Rates are Eyring's, with no tunnelling or recrossing. The continuum is that of pure water at 25 °C at every temperature, which is a rough stand-in for a hot or concentrated bath, and its own entropy is counted in the energy. Bringing molecules together costs a gas's entropy here, so a barrier from the separate reactants probably grows too fast with temperature, by roughly 15 kJ/mol in 100 K, and these rates give no reliable activation energy."}, "known_errors": "These calculations missed their check against measurements, in every method. On 31 measured rates of molecules in water, ωB97M-V's barriers are 13 kJ/mol (17%) off on average, which is over a hundredfold in rate. It orders 49 of 53 clearly different pairs of molecules' rates rightly, but its differences are about as far off as the measured ones are large. Against 19 etch rates of Si, Ge and their compounds, each taken as one site's barrier, it's 27 kJ/mol (30%) off, and orders only 16 of 21 clear pairs rightly, so it doesn't predict selectivities. Its 22 activation energies are 30 kJ/mol (51%) too low on average. No molecule tested an oxidation, fluoride's attack on Si, or any bond of Si or Ge but Si–O, and nothing tested HfO₂, ZrO₂, a low-k film or any III–V compound but AlN. For Si–O bonds, ωB97M-V's barriers are 13 kJ/mol (19%) too high on average for four methylsiloxanes with H₃O⁺ and OH⁻, but 30 (30%) too low against six etch rates of silica. In our own tests, three new searches in place of the one, with an earlier and less thorough way of following them up, moved 102 barriers by 4 kJ/mol (6%) on average, 13 of them by over 10, and by at most 26. Converging and vibrating the structures again in a triple-zeta basis on every atom moved 21 smaller cases' barriers by 1.2 kJ/mol (1.4%) on average, and by at most 4. The forces leave out the grid's response. Adding it, on a finer grid, moved 34 structures' free energies by 0.3 kJ/mol on average (0.4% of a typical barrier), and by at most 3.", "separate_reactants": {"about": "The zero of every level is the cluster alone at 1 mol/L, and the etchant together with its waters at 13.8 mol/L, which is pure water's 55.3 shared among such clusters, each in the continuum.", "cluster": {"centre": "Si2", "centre's_charge": 1.86, "centre's_neighbours": [{"atoms": "Si2–O5", "group": "OH, which leaves", "length_ang": 1.651, "bond_order": 0.75, "charge": -0.92, "hydrogen_bonds_accepted": 0}, {"atoms": "Si2–C1", "group": "CH₃", "length_ang": 1.842, "bond_order": 0.79, "charge": -0.95, "angle_from_the_leaving_atom": 106}, {"atoms": "Si2–O3", "group": "OH", "length_ang": 1.65, "bond_order": 0.74, "charge": -0.92, "hydrogen_bonds_accepted": 0, "angle_from_the_leaving_atom": 111}, {"atoms": "Si2–O4", "group": "OH", "length_ang": 1.65, "bond_order": 0.74, "charge": -0.92, "hydrogen_bonds_accepted": 0, "angle_from_the_leaving_atom": 111}], "highest_filled_eV": -11.13, "lowest_empty_eV": 0.699}, "etchant_with_its_waters": {"molecules": "4 H₂O", "highest_filled_eV": -11.552}}, "mechanism": "associative: the centre takes a new group, and the bond breaks afterwards", "lowest_path_found": [{"point": "the reactants' complex", "molecules": "SiCH₆O₃ + 4 H₂O", "free_energy_at_25_C_kJ_per_mol": {"ωB97M-V": 11.9, "PBE0-D3(BJ)": 9.0, "r²SCAN-D4": 7.9, "LC-ωPBE-D3(BJ)": 15.3, "CCSD(T)": 13.3, "ωB97M-V in C-PCM": 11.0}, "energy_without_thermal_terms_by_ωB97M-V_kJ_per_mol": -41.6, "centre": "Si2", "centre's_charge": 1.82, "centre's_neighbours": [{"atoms": "Si2–O5", "group": "OH, which leaves", "length_ang": 1.653, "bond_order": 0.75, "charge": -0.94, "hydrogen_bonds_accepted": 0}, {"atoms": "Si2–C1", "group": "CH₃", "length_ang": 1.842, "bond_order": 0.82, "charge": -0.93, "angle_from_the_leaving_atom": 109}, {"atoms": "Si2–O3", "group": "OH", "length_ang": 1.651, "bond_order": 0.75, "charge": -0.94, "hydrogen_bonds_accepted": 0, "angle_from_the_leaving_atom": 110}, {"atoms": "Si2–O4", "group": "OH", "length_ang": 1.65, "bond_order": 0.75, "charge": -0.94, "hydrogen_bonds_accepted": 0, "angle_from_the_leaving_atom": 110}]}, {"point": "saddle 1", "what": "Between the two ends of its descents, Si2–O6 forms, H16 moves from O6 to O8 and H20 moves from O8 to O7.", "unstable_mode_per_cm": "716i", "that_mode_mostly_changes": ["O8–H20", "O7–H20"], "free_energy_at_25_C_kJ_per_mol": {"ωB97M-V": 111.9, "PBE0-D3(BJ)": 104.3, "r²SCAN-D4": 94.2, "LC-ωPBE-D3(BJ)": 110.4, "CCSD(T)": 121.8, "ωB97M-V in C-PCM": 118.7}, "energy_without_thermal_terms_by_ωB97M-V_kJ_per_mol": 56.2, "note": "By ωB97M-V, with the thermal terms, it lies under a neighbouring minimum, and so is no barrier from that side.", "centre": "Si2", "centre's_charge": 1.77, "centre's_neighbours": [{"atoms": "Si2–O5", "group": "OH, which leaves", "length_ang": 1.724, "bond_order": 0.63, "charge": -0.88, "hydrogen_bonds_accepted": 1}, {"atoms": "Si2–C1", "group": "CH₃", "length_ang": 1.88, "bond_order": 0.77, "charge": -0.92, "angle_from_the_leaving_atom": 119}, {"atoms": "Si2–O3", "group": "OH", "length_ang": 1.714, "bond_order": 0.66, "charge": -0.89, "hydrogen_bonds_accepted": 1, "angle_from_the_leaving_atom": 116}, {"atoms": "Si2–O4", "group": "OH", "length_ang": 1.765, "bond_order": 0.59, "charge": -0.97, "hydrogen_bonds_accepted": 0, "angle_from_the_leaving_atom": 93}, {"atoms": "Si2–O6", "group": "OH", "length_ang": 1.856, "bond_order": 0.47, "charge": -0.87, "hydrogen_bonds_accepted": 1, "angle_from_the_leaving_atom": 88}], "other_changing_bonds": [{"atoms": "O6–H16", "length_ang": 1.455, "bond_order": 0.24}, {"atoms": "O7–H20", "length_ang": 1.208, "bond_order": 0.42}, {"atoms": "O8–H16", "length_ang": 1.059, "bond_order": 0.6}, {"atoms": "O8–H20", "length_ang": 1.214, "bond_order": 0.42}]}, {"point": "intermediate 1", "what": "an adduct", "molecules": "SiCH₇O₄⁻ + H₃O⁺ + 2 H₂O", "free_energy_at_25_C_kJ_per_mol": {"ωB97M-V": 115.6, "PBE0-D3(BJ)": 110.4, "r²SCAN-D4": 102.0, "LC-ωPBE-D3(BJ)": 116.1, "CCSD(T)": 122.4, "ωB97M-V in C-PCM": 120.3}, "energy_without_thermal_terms_by_ωB97M-V_kJ_per_mol": 51.9, "centre": "Si2", "centre's_charge": 1.78, "centre's_neighbours": [{"atoms": "Si2–O5", "group": "OH, which leaves", "length_ang": 1.731, "bond_order": 0.62, "charge": -0.85, "hydrogen_bonds_accepted": 1}, {"atoms": "Si2–C1", "group": "CH₃", "length_ang": 1.888, "bond_order": 0.76, "charge": -0.92, "angle_from_the_leaving_atom": 125}, {"atoms": "Si2–O3", "group": "OH", "length_ang": 1.717, "bond_order": 0.65, "charge": -0.89, "hydrogen_bonds_accepted": 1, "angle_from_the_leaving_atom": 117}, {"atoms": "Si2–O4", "group": "OH", "length_ang": 1.791, "bond_order": 0.56, "charge": -0.97, "hydrogen_bonds_accepted": 0, "angle_from_the_leaving_atom": 86}, {"atoms": "Si2–O7", "group": "OH", "length_ang": 1.798, "bond_order": 0.52, "charge": -0.9, "hydrogen_bonds_accepted": 1, "angle_from_the_leaving_atom": 85}]}, {"point": "saddle 2", "what": "Between the two ends of its descents, Si2–O5 breaks, H20 moves from O8 to O9 and H22 moves from O9 to O5.", "unstable_mode_per_cm": "718i", "that_mode_mostly_changes": ["O9–H20", "O8–H20"], "free_energy_at_25_C_kJ_per_mol": {"ωB97M-V": 111.9, "PBE0-D3(BJ)": 104.1, "r²SCAN-D4": 94.1, "LC-ωPBE-D3(BJ)": 110.0, "CCSD(T)": 122.1, "ωB97M-V in C-PCM": 118.7}, "energy_without_thermal_terms_by_ωB97M-V_kJ_per_mol": 55.6, "note": "By ωB97M-V, with the thermal terms, it lies under a neighbouring minimum, and so is no barrier from that side.", "centre": "Si2", "centre's_charge": 1.77, "centre's_neighbours": [{"atoms": "Si2–O5", "group": "OH, which leaves", "length_ang": 1.854, "bond_order": 0.47, "charge": -0.88, "hydrogen_bonds_accepted": 1}, {"atoms": "Si2–C1", "group": "CH₃", "length_ang": 1.881, "bond_order": 0.77, "charge": -0.92, "angle_from_the_leaving_atom": 91}, {"atoms": "Si2–O3", "group": "OH", "length_ang": 1.714, "bond_order": 0.66, "charge": -0.89, "hydrogen_bonds_accepted": 1, "angle_from_the_leaving_atom": 86}, {"atoms": "Si2–O4", "group": "OH", "length_ang": 1.724, "bond_order": 0.63, "charge": -0.88, "hydrogen_bonds_accepted": 1, "angle_from_the_leaving_atom": 88}, {"atoms": "Si2–O7", "group": "OH", "length_ang": 1.766, "bond_order": 0.58, "charge": -0.97, "hydrogen_bonds_accepted": 0, "angle_from_the_leaving_atom": 175}], "other_changing_bonds": [{"atoms": "O5–H22", "length_ang": 1.458, "bond_order": 0.24}, {"atoms": "O8–H20", "length_ang": 1.203, "bond_order": 0.43}, {"atoms": "O9–H20", "length_ang": 1.22, "bond_order": 0.41}, {"atoms": "O9–H22", "length_ang": 1.057, "bond_order": 0.6}]}, {"point": "the products' complex", "molecules": "SiCH₆O₃ + 4 H₂O", "free_energy_at_25_C_kJ_per_mol": {"ωB97M-V": 11.5, "PBE0-D3(BJ)": 8.4, "r²SCAN-D4": 7.4, "LC-ωPBE-D3(BJ)": 14.8, "CCSD(T)": 13.3, "ωB97M-V in C-PCM": 10.8}, "energy_without_thermal_terms_by_ωB97M-V_kJ_per_mol": -42.1, "centre": "Si2", "centre's_charge": 1.82, "centre's_neighbours": [{"atoms": "Si2–O5", "group": "OH₂, which leaves", "length_ang": 3.728, "bond_order": 0, "charge": -0.74, "hydrogen_bonds_accepted": 2}, {"atoms": "Si2–C1", "group": "CH₃", "length_ang": 1.842, "bond_order": 0.82, "charge": -0.93}, {"atoms": "Si2–O3", "group": "OH", "length_ang": 1.653, "bond_order": 0.75, "charge": -0.94, "hydrogen_bonds_accepted": 0}, {"atoms": "Si2–O4", "group": "OH", "length_ang": 1.65, "bond_order": 0.75, "charge": -0.94, "hydrogen_bonds_accepted": 0}, {"atoms": "Si2–O8", "group": "OH", "length_ang": 1.652, "bond_order": 0.75, "charge": -0.94, "hydrogen_bonds_accepted": 0}]}], "barrier": {"at_25_C_kJ_per_mol": {"ωB97M-V": 115.6, "PBE0-D3(BJ)": 110.4, "r²SCAN-D4": 102.0, "LC-ωPBE-D3(BJ)": 116.1, "CCSD(T)": 122.4, "ωB97M-V in C-PCM": 120.3}, "range_over_the_methods_kJ_per_mol": 20.4, "that_range_as_percent_of_ωB97M-V's_barrier": 18, "by_ωB97M-V_it_runs": "from the separate reactants to intermediate 1", "its_parts_by_ωB97M-V_kJ_per_mol": {"energy_in_a_vacuum": 31.4, "the_continuum": 20.5, "zero_point_energy": 15.0, "thermal_enthalpy": -5.6, "minus_T_times_entropy": 54.3}, "the_same_rise_by_the_structures'_B3LYP-D4_kJ_per_mol": 117.3}, "rates": [{"celsius": 25, "barrier_by_ωB97M-V_kJ_per_mol": 115.6, "log10_of_the_rate_per_second_in_pure_water": {"ωB97M-V": -7.5, "PBE0-D3(BJ)": -6.6, "r²SCAN-D4": -5.1, "LC-ωPBE-D3(BJ)": -7.6, "CCSD(T)": -8.7, "ωB97M-V in C-PCM": -8.3}}, {"celsius": 80, "barrier_by_ωB97M-V_kJ_per_mol": 126.0, "log10_of_the_rate_per_second_in_pure_water": {"ωB97M-V": -5.8, "PBE0-D3(BJ)": -5.0, "r²SCAN-D4": -3.8, "LC-ωPBE-D3(BJ)": -5.9, "CCSD(T)": -6.8, "ωB97M-V in C-PCM": -6.5}}, {"celsius": 160, "barrier_by_ωB97M-V_kJ_per_mol": 141.3, "log10_of_the_rate_per_second_in_pure_water": {"ωB97M-V": -4.1, "PBE0-D3(BJ)": -3.5, "r²SCAN-D4": -2.4, "LC-ωPBE-D3(BJ)": -4.1, "CCSD(T)": -5.0, "ωB97M-V in C-PCM": -4.7}}], "another_path": {"mechanism": "associative: the centre takes a new group, and the bond breaks afterwards", "points": ["the reactants' complex", {"point": "saddle 3", "what": "Between the two ends of its descents, Si2–O6 forms, H18 moves from O7 to O5, H20 moves from O8 to O7 and H21 moves from O6 to O8.", "unstable_mode_per_cm": "482i", "that_mode_mostly_changes": ["O8–H20", "O7–H20"], "free_energy_at_25_C_kJ_per_mol": {"ωB97M-V": 116.7, "PBE0-D3(BJ)": 109.2, "r²SCAN-D4": 99.5, "LC-ωPBE-D3(BJ)": 114.0, "CCSD(T)": 125.9, "ωB97M-V in C-PCM": 122.2}, "energy_without_thermal_terms_by_ωB97M-V_kJ_per_mol": 66.3, "centre": "Si2", "centre's_charge": 1.78, "centre's_neighbours": [{"atoms": "Si2–O5", "group": "OH, which leaves", "length_ang": 1.723, "bond_order": 0.63, "charge": -0.85, "hydrogen_bonds_accepted": 1}, {"atoms": "Si2–C1", "group": "CH₃", "length_ang": 1.883, "bond_order": 0.75, "charge": -0.93, "angle_from_the_leaving_atom": 120}, {"atoms": "Si2–O3", "group": "OH", "length_ang": 1.698, "bond_order": 0.7, "charge": -0.93, "hydrogen_bonds_accepted": 0, "angle_from_the_leaving_atom": 118}, {"atoms": "Si2–O4", "group": "OH", "length_ang": 1.815, "bond_order": 0.52, "charge": -0.92, "hydrogen_bonds_accepted": 1, "angle_from_the_leaving_atom": 88}, {"atoms": "Si2–O6", "group": "OH", "length_ang": 1.813, "bond_order": 0.51, "charge": -0.88, "hydrogen_bonds_accepted": 1, "angle_from_the_leaving_atom": 89}], "other_changing_bonds": [{"atoms": "O5–H18", "length_ang": 1.504, "bond_order": 0.2}, {"atoms": "O6–H21", "length_ang": 1.5, "bond_order": 0.21}, {"atoms": "O7–H18", "length_ang": 1.039, "bond_order": 0.63}, {"atoms": "O7–H20", "length_ang": 1.152, "bond_order": 0.48}, {"atoms": "O8–H20", "length_ang": 1.277, "bond_order": 0.36}, {"atoms": "O8–H21", "length_ang": 1.041, "bond_order": 0.63}]}, {"point": "intermediate 2", "what": "an adduct", "molecules": "SiCH₈O₄ + 3 H₂O", "free_energy_at_25_C_kJ_per_mol": {"ωB97M-V": 106.1, "PBE0-D3(BJ)": 104.8, "r²SCAN-D4": 98.3, "LC-ωPBE-D3(BJ)": 107.1, "CCSD(T)": 110.7, "ωB97M-V in C-PCM": 105.9}, "energy_without_thermal_terms_by_ωB97M-V_kJ_per_mol": 49.2, "centre": "Si2", "centre's_charge": 1.79, "centre's_neighbours": [{"atoms": "Si2–O5", "group": "OH₂, which leaves", "length_ang": 1.805, "bond_order": 0.5, "charge": -0.7, "hydrogen_bonds_accepted": 0}, {"atoms": "Si2–C1", "group": "CH₃", "length_ang": 1.876, "bond_order": 0.77, "charge": -0.93, "angle_from_the_leaving_atom": 120}, {"atoms": "Si2–O3", "group": "OH", "length_ang": 1.69, "bond_order": 0.72, "charge": -0.92, "hydrogen_bonds_accepted": 0, "angle_from_the_leaving_atom": 117}, {"atoms": "Si2–O4", "group": "OH", "length_ang": 1.792, "bond_order": 0.55, "charge": -0.92, "hydrogen_bonds_accepted": 1, "angle_from_the_leaving_atom": 83}, {"atoms": "Si2–O6", "group": "OH", "length_ang": 1.763, "bond_order": 0.57, "charge": -0.9, "hydrogen_bonds_accepted": 1, "angle_from_the_leaving_atom": 87}]}, {"point": "saddle 4", "what": "Between the two ends of its descents, H16 moves from O5 to O6.", "unstable_mode_per_cm": "412i", "that_mode_mostly_changes": ["O6–H16", "O5–H16"], "free_energy_at_25_C_kJ_per_mol": {"ωB97M-V": 107.2, "PBE0-D3(BJ)": 104.0, "r²SCAN-D4": 96.7, "LC-ωPBE-D3(BJ)": 105.9, "CCSD(T)": 113.3, "ωB97M-V in C-PCM": 112.0}, "energy_without_thermal_terms_by_ωB97M-V_kJ_per_mol": 62.4, "note": "By ωB97M-V, with the thermal terms, it lies under a neighbouring minimum, and so is no barrier from that side.", "centre": "Si2", "centre's_charge": 1.8, "centre's_neighbours": [{"atoms": "Si2–O5", "group": "OH₂, which leaves", "length_ang": 1.786, "bond_order": 0.53, "charge": -0.75, "hydrogen_bonds_accepted": 0}, {"atoms": "Si2–C1", "group": "CH₃", "length_ang": 1.877, "bond_order": 0.75, "charge": -0.94, "angle_from_the_leaving_atom": 119}, {"atoms": "Si2–O3", "group": "OH", "length_ang": 1.763, "bond_order": 0.57, "charge": -0.97, "hydrogen_bonds_accepted": 0, "angle_from_the_leaving_atom": 83}, {"atoms": "Si2–O4", "group": "OH", "length_ang": 1.794, "bond_order": 0.54, "charge": -0.9, "hydrogen_bonds_accepted": 1, "angle_from_the_leaving_atom": 86}, {"atoms": "Si2–O9", "group": "OH", "length_ang": 1.697, "bond_order": 0.7, "charge": -0.92, "hydrogen_bonds_accepted": 0, "angle_from_the_leaving_atom": 121}], "other_changing_bonds": [{"atoms": "O5–H16", "length_ang": 1.164, "bond_order": 0.46}, {"atoms": "O6–H16", "length_ang": 1.255, "bond_order": 0.38}]}, "intermediate 1", "saddle 2", "the products' complex"], "barrier_at_25_C_kJ_per_mol": {"ωB97M-V": 116.7, "PBE0-D3(BJ)": 110.4, "r²SCAN-D4": 102.0, "LC-ωPBE-D3(BJ)": 116.1, "CCSD(T)": 125.9, "ωB97M-V in C-PCM": 122.2}}, "other_saddles_or_held_points": {"about": "These are the structures' own B3LYP-D4 energies, with no thermal terms, above the reactants' complex. None is on the paths above.", "list": [{"between": ["intermediate 1", "an adduct"], "is_a_saddle": true, "energy_kJ_per_mol": 111.2, "changing_bonds_ang": ["O–H 1.14", "O–H 1.29"]}, {"between": ["the products' complex", "an adduct"], "is_a_saddle": true, "energy_kJ_per_mol": 115.6, "changing_bonds_ang": ["O–H 1.24", "O–H 1.18", "O–H 1.03", "O–H 1.53"]}]}, "starts_in_the_search": 9475, "series": ["Si–OH, with OH or CH₃ on the centre, in which what changes is the number of CH₃ groups on the centre", "Si(CH₃)(OH)₂–OH with each etchant"], "structures_ang": {"the separate cluster": ["C -1.303 -0.130 0.599", "Si 0.368 -0.042 -0.171", "O 1.531 -0.867 0.659", "O 0.465 -0.794 -1.636", "O 0.737 1.563 -0.290", "H -1.301 0.343 1.595", "H -1.620 -1.178 0.714", "H -2.048 0.391 -0.025", "H 1.711 -0.606 1.575", "H -0.128 -0.497 -2.342", "H 1.587 1.818 -0.679"], "the reactants' complex": ["C -0.957 2.540 2.446", "Si -0.376 1.316 1.199", "O -1.586 1.050 0.107", "O 0.011 -0.084 1.983", "O 0.955 1.916 0.423", "O -0.720 -0.173 -2.202", "O -1.096 -2.684 -1.137", "O 1.862 -0.045 -1.299", "O 1.063 -2.041 0.374", "H -1.190 3.505 1.968", "H -1.867 2.180 2.952", "H -0.185 2.714 3.214", "H -1.346 0.637 -0.757", "H 0.393 -0.827 1.458", "H 1.398 1.313 -0.219", "H -0.937 0.166 -3.083", "H 0.257 -0.076 -2.096", "H -0.976 -3.387 -1.794", "H -1.050 -1.842 -1.648", "H 1.779 -0.847 -0.726", "H 2.711 -0.118 -1.759", "H 0.306 -2.419 -0.144", "H 1.552 -2.794 0.739"], "saddle 1": ["C 1.888 -1.893 -1.315", "Si 0.880 -0.790 -0.173", "O 1.287 0.822 0.243", "O 1.719 -1.363 1.271", "O -0.647 -1.355 0.394", "O -0.014 -0.042 -1.617", "O -2.224 0.689 1.018", "O -1.867 1.594 -1.188", "O -0.197 1.797 2.352", "H 1.266 -2.342 -2.106", "H 2.406 -2.700 -0.777", "H 2.654 -1.282 -1.824", "H 1.026 1.463 -0.434", "H 1.556 -0.826 2.059", "H -0.537 -1.909 1.182", "H -1.096 0.916 -1.446", "H -0.320 -0.707 -2.250", "H -1.735 -0.172 0.846", "H -1.587 1.196 1.603", "H -2.138 1.204 -0.072", "H -2.616 1.423 -1.783", "H -0.141 2.765 2.367", "H 0.437 1.509 1.649"], "intermediate 1": ["C 0.894 0.651 2.613", "Si 0.398 -0.249 1.029", "O 1.629 -0.692 -0.083", "O 0.399 -1.875 1.781", "O -1.232 -0.591 0.556", "O -1.467 2.121 -1.742", "O 0.167 1.286 0.122", "O -1.713 -0.408 -1.932", "O 0.706 -0.906 -2.636", "H -0.022 1.007 3.117", "H 1.436 0.015 3.330", "H 1.508 1.542 2.404", "H 1.993 -1.566 0.126", "H 1.073 -1.980 2.465", "H -1.527 -1.436 0.928", "H -2.225 2.578 -1.348", "H -1.747 0.618 -2.000", "H 0.954 1.847 0.155", "H -0.847 1.896 -0.977", "H -0.798 -0.666 -2.322", "H -1.585 -0.545 -0.909", "H 1.118 -0.839 -1.732", "H 0.892 -1.807 -2.942"], "saddle 2": ["C 1.063 -2.739 0.442", "Si 0.098 -1.138 0.238", "O -0.206 -0.007 1.490", "O -0.406 -0.672 -1.344", "O 1.659 -0.181 -0.054", "O -2.014 1.972 0.859", "O -1.446 -1.919 0.587", "O -0.745 1.958 -1.483", "O 1.532 2.233 -0.734", "H 0.422 -3.630 0.384", "H 1.552 -2.742 1.432", "H 1.866 -2.834 -0.307", "H 2.262 -0.624 -0.667", "H -1.244 -1.100 -1.576", "H -1.321 2.082 -0.672", "H -2.166 -1.298 0.769", "H -1.462 1.213 1.175", "H 0.543 0.586 1.650", "H -2.926 1.642 0.852", "H 0.374 2.208 -1.118", "H -0.682 0.957 -1.564", "H 1.649 1.233 -0.411", "H 1.599 2.799 0.052"], "the products' complex": ["C -1.881 -1.281 -2.789", "Si -0.865 -0.732 -1.354", "O -0.056 -2.030 -0.727", "O 0.210 0.404 -1.880", "O -0.663 0.178 2.255", "O 2.025 1.217 0.013", "O 0.453 2.640 1.706", "O -1.866 -0.092 -0.207", "O 1.557 -1.125 1.320", "H -2.597 -2.062 -2.486", "H -1.242 -1.690 -3.588", "H -2.452 -0.437 -3.207", "H 0.568 -1.847 0.014", "H 0.893 0.734 -1.246", "H 0.134 -0.389 2.123", "H 1.531 1.849 0.599", "H 2.857 1.653 -0.223", "H -0.198 3.183 1.235", "H -0.042 1.834 1.989", "H -1.513 0.011 0.708", "H -1.079 -0.116 3.079", "H 1.944 -0.320 0.895", "H 2.284 -1.580 1.770"], "saddle 3": ["C -1.704 0.091 -1.052", "Si -0.006 0.825 -0.702", "O 0.737 1.944 -1.740", "O -0.683 2.165 0.318", "O 0.881 0.311 0.683", "O 0.801 -0.493 -1.649", "O 1.106 -2.148 1.279", "O 0.471 -2.897 -0.929", "O 0.049 2.097 2.846", "H -2.103 -0.353 -0.124", "H -1.698 -0.689 -1.826", "H -2.418 0.875 -1.356", "H 0.580 2.854 -1.453", "H -1.480 2.575 -0.045", "H 0.721 0.830 1.496", "H 1.140 -3.466 -1.343", "H 1.759 -0.369 -1.725", "H 1.025 -1.130 1.090", "H 0.434 -2.371 1.946", "H 0.807 -2.620 0.271", "H 0.591 -1.943 -1.328", "H -0.629 1.662 3.384", "H -0.382 2.252 1.960"], "intermediate 2": ["C -1.737 0.204 -1.176", "Si -0.030 0.861 -0.757", "O 0.833 1.919 -1.752", "O -0.636 2.205 0.261", "O 0.770 0.344 0.776", "O 0.771 -0.515 -1.515", "O 1.565 -2.052 1.247", "O 0.186 -3.029 -0.864", "O -0.089 1.799 2.806", "H -2.112 -0.380 -0.318", "H -1.736 -0.458 -2.055", "H -2.458 1.019 -1.346", "H 0.711 2.846 -1.501", "H -1.403 2.654 -0.119", "H 0.523 0.781 1.646", "H 0.648 -3.630 -1.468", "H 1.737 -0.455 -1.552", "H 1.102 -0.614 0.940", "H 1.224 -2.354 2.104", "H 1.085 -2.588 0.562", "H 0.367 -2.109 -1.212", "H -0.808 1.383 3.307", "H -0.514 2.169 1.988"], "saddle 4": ["C -2.580 -0.097 0.586", "Si -0.895 -0.133 1.412", "O -1.232 1.123 2.603", "O -0.236 -1.245 0.168", "O 0.363 1.009 0.863", "O 1.159 1.274 -1.406", "O 3.724 0.465 -1.492", "O -0.515 -0.558 -2.383", "O -0.579 -1.246 2.654", "H -2.776 -0.978 -0.043", "H -2.647 0.796 -0.059", "H -3.385 -0.010 1.333", "H -1.867 0.841 3.275", "H 0.712 -1.426 0.249", "H 0.359 1.860 1.331", "H 0.761 1.128 -0.225", "H 0.604 0.631 -1.933", "H 2.101 0.952 -1.465", "H 3.858 -0.363 -1.003", "H -0.145 -1.254 -2.946", "H 4.038 0.272 -2.390", "H -0.348 -2.124 2.319", "H -0.473 -0.917 -1.448"]}, "run_times": ["search by a learned potential (OrbMol-v2) plus a model of solvation, 3 runs (11 to 23 atoms): 84 to 1,196 s each on 16 vCPUs (AMD EPYC, Intel Xeon).", "convergence of saddles, with the descents to their ends, by B3LYP-D4 in C-PCM water, in PySCF, 10 runs (23 atoms): 130 to 947 s each on 8 vCPUs (AMD EPYC, Intel Xeon).", "relaxation of the lowest candidates by B3LYP-D4 in C-PCM water, in PySCF, 6 runs (23 atoms): 34 to 375 s each on 8 vCPUs (AMD EPYC, Intel Xeon).", "vibrations by B3LYP-D4 in C-PCM water, in PySCF, 8 runs (23 atoms): 417 to 611 s each on 16 vCPUs (AMD EPYC).", "def2-TZVPD single points in PySCF, in four functionals in SMD water, and in ωB97M-V also in C-PCM and a vacuum, 12 runs (3 to 23 atoms): 18 to 611 s each on 4 vCPUs (AMD EPYC, Intel Xeon).", "relaxation of the lowest candidates by B3LYP-D4 in C-PCM water, in PySCF, 3 runs (3 to 12 atoms): 17 to 133 s each on 4 vCPUs (AMD EPYC).", "vibrations by B3LYP-D4 in C-PCM water, in PySCF, 3 runs (3 to 12 atoms): 7 to 235 s each on 4 vCPUs (AMD EPYC, Intel Xeon).", "search by a learned potential (OrbMol-v2) plus a model of solvation (3 atoms): 10 s on 4 vCPUs (AMD EPYC)."]}